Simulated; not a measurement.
{"step": "NH* → H* + N*", "face": "tetragonal MoSi₂(112)", "method": "r²SCAN+rVV10 single points in two plane-wave PAW programs, our DFT code and VASP 6.6.1 (at 600 eV, mostly on its GW or hard potentials, with real-space projectors and from a rough start in RPBE), on a saddle and the minima on its two sides, as rev-vdW-DF2 made them from a learned potential's path. They share the slab of 84 atoms, the k-mesh and the smearing. Both values are without spin, so that they can be compared. rev-vdW-DF2 found no moment at the saddle, though r²SCAN may have a lower, magnetic state. The minima needn't be the lowest states of the reactants and products, and a star marks what is adsorbed. This tests the programs, and says nothing of the functional's own error.", "bonded": {"before": "N to 1 Mo and 2 Si", "top": "N to 1 Mo and 2 Si; H to 1 Mo", "after": "N to 1 Mo and 2 Si; H to 1 Mo and 1 Si"}, "top_above_the_minimum_before_it_eV": {"our DFT code": 1.375, "VASP": 1.372, "difference": "0.003 eV, 0.2% of their mean size"}, "top_above_the_minimum_after_it_eV": {"our DFT code": 0.668, "VASP": 0.665, "difference": "0.003 eV, 0.5% of their mean size"}, "run_times": ["r²SCAN+rVV10 single point on a slab in our DFT code, with a search for lower electronic states, 3 runs (86 atoms): 107 to 127 s each on 16 vCPUs (AMD EPYC)."]}